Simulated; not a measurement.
{"formula": "BaS2F10", "space_group": "C2/c", "property": "Bader charges", "method": {"name": "r²SCAN+rVV10, with Bader's analysis of the density", "program": "our DFT code", "known_error": "In our tests on over 100 crystals, our DFT code's and VASP's mean charges of an element differed by 0.01 e in the median, and by about 0.3 e at most, in perchlorates, where our DFT code's match a calculation with all the electrons."}, "notes": ["Sites are numbered by element in the order of the structure's list, and are given only where an element's atoms differ by 0.05 e or more.", "A Bader charge is not an oxidation state: in a salt it's usually smaller, and in an alloy it also counts how the atoms share the space.", "Our own script averages the atoms' charges, and gives any maximum of the density on a bond between two like atoms of a non-metal or metalloid to those atoms.", "The remaining notes are on the crystal's structure and ground state.", "The gap of a halide in r²SCAN+rVV10 is typically 25 to 35% too narrow, by our tests."], "caution": "The crystal's structure or ground state is in some doubt; see the notes after the results.", "values": {"mean_charges_e": {"Ba": 1.77, "S": 2.51, "F": -0.68}, "charges_of_unlike_sites_e": {"F1": -0.7, "F2": -0.72, "F3": -0.65, "F4": -0.65, "F5": -0.68}, "mean_basin_volumes_Å3": {"Ba": 23.4, "S": 10.3, "F": 13.8}}, "structure": {"cell": {"a": 16.582, "b": 4.503, "c": 10.429, "beta": 108.05}, "sites": [["Ba", "4e", 0, 0.0813, 0.25], ["S", "8f", 0.1506, 0.4371, 0.5455], ["F", "8f", 0.064, 0.2698, 0.5421], ["F", "8f", 0.0707, 0.4088, 0.8663], ["F", "8f", 0.1154, 0.2915, 0.137], ["F", "8f", 0.1665, 0.1372, 0.4548], ["F", "8f", 0.1998, 0.2743, 0.6832]], "relaxed_in": "r²SCAN+rVV10", "starting_structure": "a guess, made by putting other elements into another crystal's structure, and relaxing or resizing it with learned potentials"}, "ground_state": {"method": "r²SCAN+rVV10", "program": "our DFT code", "energy_above_hull_meV_per_atom": 84, "magnetic_order": "none"}, "notes_on_the_results": {"notes": ["The remaining notes are on the crystal's structure and ground state.", "The crystal's relaxation moved far from the starting structure."]}, "run_times": {"this_property": ["Our DFT code, r²SCAN+rVV10 single point with Bader charges (26 atoms, 120 k-points): 18 s on 16 vCPUs (AMD EPYC)."]}}